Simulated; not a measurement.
{"title": "Ordered monolayers of R–COOH (R = 1H,1H,2H,2H-perfluorodecyl) on bare CoSi₂(111), ending in a Si–Co–Si trilayer", "method": "Plane-wave PAW DFT in VASP 6.6.1, at 0 K with no vibrations. rev-vdW-DF2 relaxed the structures, and r²SCAN+rVV10, optB88-vdW and BEEF-vdW are single points on those. The three vdW-DFs use VASP's recommended PAW datasets at 500 eV, and r²SCAN+rVV10 harder ones at 600 eV. The single points have real-space projectors, a dipole correction and on a metal a finer mesh of k-points than the relaxations. Smearing is Gaussian, of 0.15 eV on a metal and otherwise 0.03, and energies are extrapolated to none. At each density, rigid molecules with extended chains were packed from random starts, the learned potential PET-MAD-S with D3 relaxed and varied the best of those, and DFT relaxed the lowest few. The free molecule is the lowest of up to four conformers, with its chain extended.", "known_errors": "This kind of calculation missed our marks against measured monolayers, each of which was compared at its measured density, or else at the one with the lowest energy per molecule. For 33 layers the change of work function was off by 0.5 to 0.6 eV (69 to 87%, by the functional), mostly too negative, which is about as poor as guessing one value. Only 8 of those were measured from a clean face, and there rev-vdW-DF2 was off by 0.4 eV (56%). The tilts of 22 were off by 23° (109%), mostly too large. The thicknesses of 13 were off by 18%, and the densities of 18 by 19%, both mostly too small. The energies are unchecked. A second, harder search of 55 random layers found a packing over 0.1 eV lower for 3 of them, by up to 0.3 eV (16%). It moved their changes of work function, which depend strongly on the packing, by about 0.14 eV (12%) on average, and by up to 1.6 eV. Finer k-points moved 16 layers' energies by at most 0.02 eV (0.3% on average). The layer is a perfect crystal with at most three molecules in its cell, on a flat face. So small a cell can space the heads unevenly, which overstates a layer's crowding. A real layer has disordered chains, domains and pinholes, and may rebuild the face, as thiolates do on Cu, Ag and Au by binding adatoms. The search started from the stated form of the head, with acidic protons free to move, so another form may be lower. No barrier to forming the layer, or to its falling apart, was calculated. The energies leave out the entropy that a gas loses on binding, and any solvent, so they don't by themselves say which density forms. ", "face": {"name": "bare CoSi₂(111), ending in a Si–Co–Si trilayer", "made": "The slab was cut from the bulk crystal, with 3 Si–Co–Si trilayers. The lowest is held at the bulk's places. It keeps the lattice constants of r²SCAN+rVV10, and was relaxed again in each layer's own cell."}, "molecule": {"formula": "C₁₁H₅F₁₇O₂", "smiles": "OC(=O)CCC(F)(F)C(F)(F)C(F)(F)C(F)(F)C(F)(F)C(F)(F)C(F)(F)C(F)(F)F", "R": "1H,1H,2H,2H-perfluorodecyl"}, "equation": "R–COOH → RCOO* + ½ H₂", "notation": "* marks what is on the face, and a negative energy is downhill from the clean face and the gas. A tilt is from the face's normal, and the thickness runs from the clean face's highest atom to each molecule's highest, both other than H, and is averaged over the cell's molecules. The change of work function is that of the vacuum level over the face, against that under the slab.", "layers": [{"molecules_per_nm²": 3.28, "area_per_molecule_Å²": 30.5, "molecules_in_the_cell": 2, "k_points": "5×7", "energy_of_the_equation_per_molecule_eV": {"rev-vdW-DF2": -1.7, "r²SCAN+rVV10": -2.05, "optB88-vdW": -2.16, "BEEF-vdW": -1.72}, "energy_per_area_in_rev-vdW-DF2_eV_per_nm²": -5.6, "change_of_work_function_eV": {"rev-vdW-DF2": -0.34, "r²SCAN+rVV10": -0.55, "optB88-vdW": -0.3, "BEEF-vdW": -0.28}, "work_function_of_the_clean_slab_eV": {"rev-vdW-DF2": 5.32, "r²SCAN+rVV10": 5.34, "optB88-vdW": 5.32, "BEEF-vdW": 5.37}, "tilt_of_each_tail_degrees": [36, 31], "thickness_Å": 14.4, "gauche_bonds_within_the_cell's_tails": 0, "each_molecule's_bonds_to_the_face_Å": ["O–Si 1.83, O–Si 1.84", "O–Si 1.81, O–Co 2.01"], "packings_relaxed_with_the_potential": 80, "DFT's_other_packings_above_it_eV_per_molecule": [0.04, 0.2]}, {"molecules_per_nm²": 2.73, "area_per_molecule_Å²": 36.6, "molecules_in_the_cell": 1, "k_points": "7×7", "energy_of_the_equation_per_molecule_eV": {"rev-vdW-DF2": -1.55, "r²SCAN+rVV10": -1.84, "optB88-vdW": -1.93, "BEEF-vdW": -1.47}, "energy_per_area_in_rev-vdW-DF2_eV_per_nm²": -4.2, "change_of_work_function_eV": {"rev-vdW-DF2": -1.28, "r²SCAN+rVV10": -1.45, "optB88-vdW": -1.28, "BEEF-vdW": -1.23}, "work_function_of_the_clean_slab_eV": {"rev-vdW-DF2": 5.31, "r²SCAN+rVV10": 5.34, "optB88-vdW": 5.31, "BEEF-vdW": 5.36}, "tilt_of_each_tail_degrees": [37], "thickness_Å": 13.1, "gauche_bonds_within_the_cell's_tails": 1, "each_molecule's_bonds_to_the_face_Å": ["O–Si 1.80, O–Co 2.04"], "packings_relaxed_with_the_potential": 70, "DFT's_other_packings_above_it_eV_per_molecule": [0.05, 0.08]}, {"molecules_per_nm²": 2.34, "area_per_molecule_Å²": 42.7, "molecules_in_the_cell": 2, "k_points": "3×7", "energy_of_the_equation_per_molecule_eV": {"rev-vdW-DF2": -1.61, "r²SCAN+rVV10": -1.96, "optB88-vdW": -2.03, "BEEF-vdW": -1.54}, "energy_per_area_in_rev-vdW-DF2_eV_per_nm²": -3.8, "change_of_work_function_eV": {"rev-vdW-DF2": -1.08, "r²SCAN+rVV10": -1.24, "optB88-vdW": -1.07, "BEEF-vdW": -1.04}, "work_function_of_the_clean_slab_eV": {"rev-vdW-DF2": 5.31, "r²SCAN+rVV10": 5.34, "optB88-vdW": 5.32, "BEEF-vdW": 5.37}, "tilt_of_each_tail_degrees": [55, 60], "thickness_Å": 10.9, "gauche_bonds_within_the_cell's_tails": 1, "each_molecule's_bonds_to_the_face_Å": ["O–Si 1.81, O–Co 2.03", "O–Si 1.79, O–Co 2.04"], "packings_relaxed_with_the_potential": 80, "DFT's_other_packings_above_it_eV_per_molecule": [0.12, 0.18]}], "between_the_densities": {"molecules_per_nm²_with_the_lowest_energy_per_molecule": {"rev-vdW-DF2": 3.28, "r²SCAN+rVV10": 3.28, "optB88-vdW": 3.28, "BEEF-vdW": 3.28}, "one_density_is_within_0.05_eV_of_the_lowest_in_every_method": true, "energy_of_each_added_molecule_eV": {"from 2.34 to 2.73 per nm²": {"rev-vdW-DF2": -1.2, "r²SCAN+rVV10": -1.2, "optB88-vdW": -1.3, "BEEF-vdW": -1.1}, "from 2.73 to 3.28 per nm²": {"rev-vdW-DF2": -2.5, "r²SCAN+rVV10": -3.1, "optB88-vdW": -3.3, "BEEF-vdW": -2.9}}, "note": "An added molecule's energy is a small difference between two layers, which magnifies their errors several times."}, "structure_of_one_layer": {"molecules_per_nm²": 3.28, "cell_Å": [[-9.382, 3.25, 0.0], [0.0, -6.5, 0.0], [0.0, 0.0, 42.0]], "atoms_Å": ["Si -1.88 -3.25 1.00 held", "Co 0.00 -4.33 1.77 held", "Si -3.75 -2.17 2.53 held", "Si -5.64 -1.10 4.06", "Co -7.45 -2.23 4.97", "Si -7.51 -0.01 5.58", "Si -3.76 -2.48 7.36", "Co -5.55 -3.51 8.36", "Si -5.58 -1.18 8.52", "Si -3.75 0.00 1.00 held", "Co -1.88 -1.08 1.77 held", "Si -5.63 1.08 2.53 held", "Si -7.55 2.14 4.04", "Co -9.41 1.03 4.85", "Si -9.37 3.18 5.65", "Si -5.64 1.01 7.19", "Co -7.49 -0.20 7.84", "Si -7.62 1.88 8.69", "Si -7.51 0.00 1.00 held", "Co -5.63 -1.08 1.77 held", "Si 0.00 -2.17 2.53 held", "Si -1.87 -1.12 4.05", "Co -3.78 -2.14 5.05", "Si -3.74 0.10 5.37", "Si -9.39 0.90 7.15", "Co -1.87 -3.43 8.02", "Si -1.91 -1.20 8.59", "Si 0.00 0.00 1.00 held", "Co -7.51 2.17 1.77 held", "Si -1.88 -5.42 2.53 held", "Si -3.73 -4.27 4.06", "Co -5.65 1.12 4.86", "Si -5.62 -3.31 5.81", "Si -1.81 -5.56 7.15", "Co -3.76 -0.25 7.54", "Si -3.61 -4.78 8.68", "Si -5.63 -3.25 1.00 held", "Co -3.75 -4.33 1.77 held", "Si -7.51 -2.17 2.53 held", "Si -9.32 -1.14 4.04", "Co -1.82 -5.42 4.83", "Si -1.88 -3.30 5.70", "Si -7.45 -2.42 7.31", "Co -9.37 3.06 7.96", "Si -9.36 -1.24 8.68", "O -3.36 -5.29 10.43", "C -2.83 -6.34 10.96", "O -2.25 -7.30 10.34", "C -2.87 -6.44 12.46", "C -2.19 -7.71 12.99", "C -2.49 -7.87 14.47", "F -3.87 -7.97 14.64", "F -2.07 -6.77 15.18", "C -1.85 -9.13 15.13", "F -2.43 -10.24 14.55", "F -0.52 -9.14 14.82", "C -2.00 -9.20 16.69", "F -1.10 -8.34 17.23", "F -3.25 -8.80 17.04", "C -1.77 -10.64 17.29", "F -2.86 -11.39 16.97", "F -0.66 -11.18 16.70", "C -1.59 -10.67 18.85", "F -0.46 -9.97 19.17", "F -2.67 -10.05 19.40", "C -1.45 -12.11 19.46", "F -2.52 -12.87 19.08", "F -0.31 -12.67 18.97", "C -1.39 -12.14 21.03", "F -0.33 -11.38 21.45", "F -2.54 -11.61 21.53", "C -1.22 -13.56 21.65", "F -2.27 -14.36 21.34", "F -1.16 -13.43 23.00", "F -0.08 -14.15 21.22", "H -3.93 -6.38 12.77", "H -2.39 -5.53 12.87", "H -1.10 -7.66 12.85", "H -2.56 -8.60 12.46", "O -5.72 -3.36 10.36", "C -5.81 -2.25 10.94", "O -5.60 -1.11 10.33", "C -6.29 -2.18 12.37", "C -6.02 -3.49 13.11", "C -6.70 -3.53 14.46", "F -8.08 -3.56 14.31", "F -6.41 -2.40 15.20", "C -6.26 -4.78 15.29", "F -6.87 -5.88 14.74", "F -4.91 -4.93 15.13", "C -6.56 -4.73 16.83", "F -5.73 -3.81 17.39", "F -7.85 -4.32 17.01", "C -6.37 -6.12 17.54", "F -7.44 -6.90 17.21", "F -5.23 -6.71 17.05", "C -6.25 -6.04 19.10", "F -5.14 -5.32 19.42", "F -7.35 -5.38 19.57", "C -6.14 -7.44 19.81", "F -7.21 -8.21 19.47", "F -5.00 -8.05 19.36", "C -6.07 -7.38 21.37", "F -5.00 -6.62 21.75", "F -7.21 -6.81 21.85", "C -5.92 -8.78 22.07", "F -6.97 -9.58 21.80", "F -5.87 -8.57 23.41", "F -4.78 -9.40 21.69", "H -7.38 -1.97 12.31", "H -5.83 -1.32 12.88", "H -4.94 -3.62 13.25", "H -6.39 -4.34 12.52"]}, "run_times": ["rev-vdW-DF2 relaxation of a molecule in VASP, with the learned potential PET-MAD-S choosing the steps, 2 runs (35 atoms): 858 to 1,319 s each on 32 vCPUs (AMD EPYC).", "single points of a molecule in VASP, in rev-vdW-DF2, optB88-vdW, BEEF-vdW (35 atoms): 770 s on 32 vCPUs (Intel Xeon).", "single points of a molecule in VASP, in r²SCAN+rVV10 (35 atoms): 726 s on 32 vCPUs (AMD EPYC).", "rev-vdW-DF2 relaxation of a molecule in VASP, with the learned potential PET-MAD-S choosing the steps (2 atoms): 160 s on 8 vCPUs (AMD EPYC).", "single points of a molecule in VASP, in rev-vdW-DF2, optB88-vdW, BEEF-vdW (2 atoms): 206 s on 8 vCPUs (AMD EPYC).", "single points of a molecule in VASP, in r²SCAN+rVV10 (2 atoms): 183 s on 8 vCPUs (AMD EPYC).", "search over packings with the learned potential PET-MAD-S and D3, 2 runs (113 to 131 atoms): 942 to 1,274 s each on 32 vCPUs (AMD EPYC).", "rev-vdW-DF2 relaxation in VASP, with the learned potential PET-MAD-S choosing the steps, 11 runs (61 to 131 atoms): 1,971 to 17,485 s each on 32 vCPUs (AMD EPYC, Intel Xeon).", "rev-vdW-DF2 relaxation in VASP, with the learned potential PET-MAD-S choosing the steps, 4 runs (27 to 45 atoms): 1,253 to 3,547 s each on 16 vCPUs (AMD EPYC, Intel Xeon).", "single points in VASP, in rev-vdW-DF2, optB88-vdW, BEEF-vdW, 4 runs (61 to 131 atoms): 4,773 to 8,296 s each on 32 vCPUs (AMD EPYC).", "single points in VASP, in r²SCAN+rVV10, 6 runs (27 to 131 atoms): 3,649 to 14,153 s each on 32 vCPUs (AMD EPYC, Intel Xeon).", "single points in VASP, in rev-vdW-DF2, with spin, 3 runs (61 to 131 atoms): 982 to 5,487 s each on 32 vCPUs (AMD EPYC).", "single points in VASP, in rev-vdW-DF2, optB88-vdW, BEEF-vdW, 2 runs (27 to 45 atoms): 4,463 to 5,196 s each on 16 vCPUs (AMD EPYC).", "search over packings with the learned potential PET-MAD-S and D3 (61 atoms): 443 s on 16 vCPUs (Intel Xeon)."]}